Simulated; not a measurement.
{"formula": "Ca2InS4", "space_group": "P-1", "property": "elastic stiffness", "method": {"name": "r²SCAN, from the stresses under strains of about 1% with the atoms relaxed, at 0 K", "program": "dft", "known_error": "In our tests of r²SCAN on semiconductors and insulators without moments, the bulk modulus was typically 6% from the measured one (167 crystals), and the shear modulus 4%, mostly too high (57)."}, "notes": ["The constants are the independent ones, in Voigt's notation, with x along a and y in the plane of a and b.", "The first three moduli are a polycrystal's, as Hill's means of Reuss's and Voigt's bounds, and they give the sound speeds and the Debye temperature. The hydrostatic bulk modulus is a single crystal's, in the limit of zero pressure. The minimum conductivity is Cahill's estimate of what vibrations alone would carry in the same solid fully disordered, at high temperature, and isn't the crystal's.", "An elastically stable crystal can still have unstable vibrations.", "The remaining notes are on the crystal's structure and ground state.", "The gap in r²SCAN is typically 20 to 30% too narrow, by our tests."], "structure": {"cell": {"a": 5.785, "b": 9.055, "c": 12.75, "alpha": 82.27, "beta": 89.87, "gamma": 90.12}, "sites": [["Ca", "2i", 0.2436, 0.092, 0.3792], ["Ca", "2i", 0.2495, 0.629, 0.5572], ["Ca", "2i", 0.2508, 0.3805, 0.9526], ["Ca", "2i", 0.2501, 0.8169, 0.8251], ["In", "2i", 0.2059, 0.8609, 0.1486], ["In", "2i", 0.3099, 0.1932, 0.6563], ["S", "2i", 0.0629, 0.5564, 0.7621], ["S", "2i", 0.2458, 0.3478, 0.4885], ["S", "2i", 0.2421, 0.1328, 0.8468], ["S", "2i", 0.253, 0.1307, 0.149], ["S", "2i", 0.2548, 0.7884, 0.3431], ["S", "2i", 0.2522, 0.673, 0.0277], ["S", "2i", 0.2543, 0.9326, 0.6019], ["S", "2i", 0.4286, 0.5513, 0.7616]], "relaxed_in": "r²SCAN", "starting_structure": "a guess, made by putting other elements into another crystal's structure, and relaxing or resizing it with learned potentials"}, "values": {"bulk_modulus_GPa": 38.7, "shear_modulus_GPa": 22.9, "young_modulus_GPa": 57.4, "poisson_ratio": 0.25, "elastically_stable": true, "elastic_constants_GPa": {"C11": 57.8, "C12": 23.7, "C13": 26.9, "C22": 68.1, "C23": 23.9, "C33": 76.3, "C44": 21.6, "C55": 26.0, "C66": 26.0, "C14": 0.5, "C15": -0.5, "C16": 0.4, "C24": 4.6, "C25": -0.1, "C26": -1.0, "C34": -0.2, "C35": -0.4, "C36": -0.7, "C45": -0.1, "C46": -0.8, "C56": 0.3}, "density_g_per_cm3": 3.24, "hydrostatic_bulk_modulus_GPa": 38.4, "bulk_modulus_bounds_GPa": [38.4, 39.0], "shear_modulus_bounds_GPa": [22.6, 23.2], "universal_anisotropy_index": 0.16, "bulk_over_shear_modulus": 1.69, "young_moduli_along_x_y_z_GPa": [44.4, 54.8, 60.8], "linear_compressibilities_along_x_y_z_per_TPa": [10.6, 8.81, 6.59], "longitudinal_sound_speed_km_per_s": 4.62, "transverse_sound_speed_km_per_s": 2.66, "mean_sound_speed_km_per_s": 2.95, "debye_temperature_K": 306, "minimum_lattice_thermal_conductivity_W_per_m_K": 0.67}, "ground_state": {"method": "r²SCAN", "program": "dft", "energy_above_hull_meV_per_atom": 69, "magnetic_order": "none"}, "run_times": {"this_property": ["r²SCAN relaxation in a fixed cell for the elastic constants, 13 runs (28 atoms, 30 k-points): from 26 s (4 steps) to 87 s (5 steps) on 16 vCPUs (Intel Xeon), summing to 13 min."]}}